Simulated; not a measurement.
{"formula": "Ti6C4Bi", "space_group": "Cmcm", "property": "orbital make-up of the electronic states", "method": {"name": "r²SCAN, with Löwdin's projections of the states", "program": "our DFT code", "known_error": "In our tests on 61 crystals, our DFT code and VASP agreed within 0.05 eV on a centre and 1 point on a share nine times in ten, but another choice of orbitals often changes a share by 10 to 60% of itself, and typically moves a centre by 0.1 eV, or by 0.3 for an early metal's d and 0.7 for a metal's p."}, "notes": ["Our DFT code projects the states on free atoms' orbitals, made orthogonal by Löwdin's method, and our own script averages over energy, so counts and shares are approximate.", "A shell's centre is the mean energy of the middle 80% of its filled states, over all its element's atoms, and its marks are the means around their 10% and 90% points. Its count includes its share of the bonds, so a formally empty shell has one too.", "Energies are from the Fermi level, and states are counted down to −17 eV. A shell may have gaps between its marks, so its centre is a mean and needn't be a level. Weight in a distant band can pull a mark far out, and the centre too.", "Densities of states are of both spins, and are converged to about 5%, except beside narrow peaks and in dips. Those at the Fermi level are averaged over about 0.1 eV, so beside a steep edge they take in its tail.", "The rest of the states lies in shells that aren't named, such as most elements' outer s, or in no orbital, as between the atoms. Most metals' empty p shells aren't projected on, so their neighbours' counts and shares take in part of that weight.", "These states are calculated without spin–orbit coupling, which would split Bi 6p."], "structure": {"cell": {"a": 3.194, "b": 10.531, "c": 16.689}, "sites": [["Ti", "4a", 0, 0, 0], ["Ti", "4c", 0, 0.1208, 0.25], ["Ti", "8f", 0, 0.2754, 0.5738], ["Ti", "8f", 0, 0.4697, 0.1411], ["C", "8f", 0, 0.0918, 0.1194], ["C", "8f", 0, 0.3607, 0.0393], ["Bi", "4c", 0, 0.8329, 0.25]], "relaxed_in": "r²SCAN", "starting_structure": "a guess, made by putting other elements into a known structure and scaling its cell"}, "values": {"filled_shells": {"Ti 3d": {"electrons_per_atom": 2.8, "centre_eV": -2.72, "lower_mark_eV": null, "upper_mark_eV": -0.5}, "C 2p": {"electrons_per_atom": 3.4, "centre_eV": -3.37, "lower_mark_eV": -5.0, "upper_mark_eV": -2.1}, "Bi 6s": {"electrons_per_atom": 1.6, "centre_eV": -12.31, "lower_mark_eV": -13.5, "upper_mark_eV": -9.0}, "Bi 6p": {"electrons_per_atom": 3.7, "centre_eV": -3.99, "lower_mark_eV": -6.1, "upper_mark_eV": -1.9}}, "states_at_the_fermi_level_per_eV_per_atom": 0.31, "mean_states_per_eV_per_atom_in_ranges_from_the_fermi_level": {"−1.5 to 0 eV": 0.34, "−0.3 to 0 eV": 0.3, "0 to 0.3 eV": 0.36, "0 to 1.5 eV": 0.58}, "shares_at_the_fermi_level_percent": {"Ti 3d": 87, "C 2p": 6, "Bi 6p": 4, "the rest": 3}, "states_at_the_fermi_level_per_eV_per_atom_of_its_element": {"Ti 3d": 0.49, "C 2p": 0.048, "Bi 6s": 0.004, "Bi 6p": 0.14}}, "ground_state": {"method": "r²SCAN", "program": "our DFT code", "energy_above_hull_meV_per_atom": 62, "magnetic_order": "none"}, "notes_on_the_results": {"notes": ["Part of Ti 3d lies far down, among the s bands, which pull its lower mark down to −7.2 eV, so that isn't given as a value.", "Within 1.5 eV of the Fermi level the density of states, per eV and atom and averaged over about 0.1 eV, is highest (0.92) at the upper end of that range. Within 1.5 eV of the Fermi level it is lowest (0.17) at the lower end of that range."]}, "run_times": {"this_property": ["Our DFT code, r²SCAN single point with density of states (22 atoms, 432 k-points, 1,764-point k-mesh for the density of states): 2.4 min on 16 vCPUs (Intel Xeon)."]}}